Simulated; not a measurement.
{"series": "Adsorption of the compounds MF4 on Si₀.₅Ge₀.₅(100)-(2×1), with one H on each dimer atom", "what_changes": "the central atom M", "about": "These values are gathered from the members' own records, and the series may have further members that aren't given here. A pair of members is compared in the methods that have both. The methods disagree on it if two put it in opposite orders, each by more than any stated margin, and it's otherwise too close to tell if one is within that margin. Signs are counted likewise. A percentage is null where the mean size is within the margin. Agreement between methods doesn't show that they're right.", "quantities": [{"quantity": "adsorption energy, in eV", "methods_and_checks": ["Plane-wave PAW DFT, with one adsorbate in a periodic slab's cell. A learned potential proposed the poses, r²SCAN+rVV10 relaxed the best, and the other functionals took its lowest structure, which they relaxed again on metals and left as it was elsewhere, so another form may be lower in them. Each value is for the lowest structure found in which the adsorbate stays whole, counted from the clean slab and the free adsorbate, and is negative for binding. A member that reacted in every start, or in effect in its lowest structure, is missing. Reactions weren't searched for and no barrier was calculated, so a member with no remark on a lower product may be only metastable too. Members can also differ in their cell, as each one's coverage shows, and unlike surfaces in their slab's thickness and in how fully they're ended."], "members": [{"member": "CF4", "note": "0.8 per nm²; no bond to the surface; its class is unchecked against measurements", "r²SCAN+rVV10": -0.19, "rev-vdW-DF2": -0.15, "RPBE-D3": -0.11, "HSE06-D3": -0.15, "ωB97M-V": -0.21}, {"member": "SiF4", "note": "0.8 per nm²; no bond to the surface; its class is unchecked against measurements", "r²SCAN+rVV10": -0.26, "rev-vdW-DF2": -0.19, "RPBE-D3": -0.19, "HSE06-D3": -0.28, "ωB97M-V": -0.27}, {"member": "SF4", "note": "0.8 per nm²; no bond to the surface; the search also met a lower product of a reaction, at -1.84 eV in r²SCAN+rVV10; its class is unchecked against measurements", "r²SCAN+rVV10": -0.31, "rev-vdW-DF2": -0.26, "RPBE-D3": -0.23, "HSE06-D3": -0.3, "ωB97M-V": -0.31}, {"member": "TiF4", "note": "0.8 per nm²; Ti partly bonded to the surface's H at 2.56 Å; its class is unchecked against measurements", "r²SCAN+rVV10": -0.38, "rev-vdW-DF2": -0.25, "RPBE-D3": -0.32, "HSE06-D3": -0.43, "ωB97M-V": -0.37}, {"member": "HfF4", "note": "0.8 per nm²; Hf partly bonded to the surface's H at 2.44 Å; its class is unchecked against measurements", "r²SCAN+rVV10": -0.62, "rev-vdW-DF2": -0.45, "RPBE-D3": -0.41, "HSE06-D3": -0.64, "ωB97M-V": -0.61}], "agreement": {"margin": 0.05, "all methods": {"on_each_member's_sign": {"agree": 5, "disagree": 0}, "on_each_pair's_order": {"agree": 7, "disagree": 0, "too_close_to_tell": 3}}, "rev-vdW-DF2 against r²SCAN+rVV10": {"on_each_member's_sign": {"agree": 5, "disagree": 0}, "on_each_pair's_order": {"agree": 7, "disagree": 0, "too_close_to_tell": 3}, "mean_difference": 0.092, "mean_absolute_difference_as_percent_of_the_mean_size": 26.1, "mean_absolute_difference_in_changes_between_members_as_percent_of_their_mean_size": 34.7}, "RPBE-D3 against r²SCAN+rVV10": {"on_each_member's_sign": {"agree": 5, "disagree": 0}, "on_each_pair's_order": {"agree": 9, "disagree": 0, "too_close_to_tell": 1}, "mean_difference": 0.1, "mean_absolute_difference_as_percent_of_the_mean_size": 28.4, "mean_absolute_difference_in_changes_between_members_as_percent_of_their_mean_size": 31.6}, "HSE06-D3 against r²SCAN+rVV10": {"on_each_member's_sign": {"agree": 5, "disagree": 0}, "on_each_pair's_order": {"agree": 9, "disagree": 0, "too_close_to_tell": 1}, "mean_difference": -0.008, "mean_absolute_difference_as_percent_of_the_mean_size": 8.0, "mean_absolute_difference_in_changes_between_members_as_percent_of_their_mean_size": 21.4}, "ωB97M-V against r²SCAN+rVV10": {"on_each_member's_sign": {"agree": 5, "disagree": 0}, "on_each_pair's_order": {"agree": 9, "disagree": 0, "too_close_to_tell": 1}, "mean_difference": -0.002, "mean_absolute_difference_as_percent_of_the_mean_size": 2.8, "mean_absolute_difference_in_changes_between_members_as_percent_of_their_mean_size": 8.2}}}]}